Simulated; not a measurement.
{"material": "Cmcm NiB(010) on P4₂/nmc HfO₂(001)", "family": "metals on semiconductors and insulators", "design": {"substrate": "HfO2 P4_2/nmc", "film": "NiB", "fit": 1}, "method": "One abrupt interface between two stoichiometric slabs in vacuum, at 0 K, with the film strained to the substrate. Indices are on the axes of each space group's standard setting. Each crystal was relaxed beforehand in r²SCAN+rVV10 in VASP. The learned potential PET-MAD ranked its faces and endings, and with D3 chose the arrangement, and but for magnetic metals and some other magnets set the film's thinning and inner displacements and each slab's far face, which DFT holds as they are. r²SCAN+rVV10 in our DFT code (PAW, 480 eV, dipole correction) relaxed up to 6 Å on each side of the interface, and the same atoms of each slab alone, for up to three pairs of endings. The values are those of the pair with the highest work of separation less the cost of its two cuts, which is the potential's less what the bare slabs gain in DFT. Band edges are those of the unstrained bulk crystals in HSE06, plus any spin–orbit shift from r²SCAN in VASP, lined up by the atoms' potentials in each slab's middle, and followed to the interface along any field there.", "check_against_measurements": {"summary": "The barriers were compared with published measurements on 249 pairs, whatever face was measured and with a pair's two barriers related by its measured gap, and were 0.45 eV off for electrons and 0.53 for holes (root mean square), with the largest misses on wide gaps. Their differences between two substrates under one metal beat predicting none, though for electrons only narrowly without the gaps of over 5 eV, but those between two metals on one substrate didn't: they were 0.44 eV off against 0.38, though 70% of those measured at 0.2 eV or more had the right sign. The works were compared with those of 62 pairs, mostly from liquid drops on ceramics or glass and then raised by 28% (the median by which the solid metals' calculated surface energies exceed their liquids' measured surface tensions), and were 0.76 J/m² too high on average, most of all on nitrides, SiC and diamond, and their differences were worse than predicting none (1.04 against 0.54 J/m²). The dipole is unchecked. Where two metals' barriers were calculated to differ by 0.65 eV or more, the measured difference was typically a third of that, so a ranking of metals is the calculation's, and may not hold in real contacts. The 25 electron barriers that were calculated at 0.6 eV or less, with 1.5 eV or more for holes, were 0.5 eV too low on average. About a fifth of the library was added after this comparison: most of its magnets, ordered alloys and semimetals, every crystal of over 24 atoms, and those with Pr, Nd or a noble gas. Eleven electron barriers with those metals, seven of them Cr's, were then 0.77 eV off, or 0.43 without Cr on BN, which was 2.2 eV too low. Three more were stopped unfinished.", "properties": {"electron barrier": {"bar": "missed, with an error in a change of substrate of 0.63 eV, against a bar of 0.40 and 1.31 for predicting no change", "least_change_taken_as_resolved": "0.65 eV"}, "hole barrier": {"bar": "missed, with an error in a change of substrate of 0.80 eV, against a bar of 0.40 and 1.71 for predicting no change", "least_change_taken_as_resolved": "0.8 eV"}}, "failed": {"a barrier's change between two metals on one substrate": "an error of 0.44 eV, against a bar of 0.40 and 0.38 for predicting no change", "work of separation": "an error in a change of 1.04 J/m², against a bar of 0.45 and 0.54 for predicting no change"}}, "known_limit": "Against measurements of liquid metals on crystals with a gap, this method's works of separation did worse than predicting no change. They are those of ideal, clean faces, and can be many times the measured ones, above all on diamond, SiC and nitrides.", "warnings": ["Nothing tests how far the two crystals would react in time, or whether this interface could be grown. Other faces, endings or oxygen contents can give very different values."], "substrate": {"formula": "HfO2", "space_group": "P4_2/nmc", "lattice_lengths_A": [3.564, 3.564, 5.152], "face": "(001)", "cells_in_the_ending": 1, "outer_planes_before_relaxing": "O, Hf at 1.0 Å, O at 2.1 Å, O at 2.6 Å", "on_the_relaxed_bare_face": "each element's outermost atom lies at a depth of 0.0 Å for O and 0.9 Å for Hf", "hse06_gap_eV": 6.3, "r2scan_rvv10_gap_without_spin_orbit_coupling_eV": 5.16, "spin_orbit_coupling_included": true, "bare_ionisation_energy_eV": 9.07, "bare_electron_affinity_eV": 2.77}, "film": {"formula": "NiB", "space_group": "Cmcm", "lattice_lengths_A": [2.908, 7.304, 2.959], "face": "(010)", "cells_in_the_ending": 1, "outer_planes_before_relaxing": "Ni, B at 0.6 Å, B at 1.6 Å, Ni at 2.1 Å", "on_the_relaxed_bare_face": "each element's outermost atom lies at a depth of 0.0 Å for Ni and 0.4 Å for B", "note": "The lattice lengths are the unstrained crystal's, and the bare levels the strained film's.", "bare_work_function_eV": 5.2}, "fit": "8 cells of NiB(010) on 5 of HfO₂(001), with [101] along [120], in 63.5 Å² and 201 atoms; the film is strained by −3.1% and −4.8% in the plane and +3.8% along its normal", "values": {"electron_barrier_eV": 2.06, "hole_barrier_eV": 4.24, "work_of_separation_J_per_m2": 0.64, "shortest_distance_across_A": 1.98, "interface_dipole_eV": 0.37}, "standard_errors": {}, "definitions": {"electron_barrier_eV": "The substrate's conduction edge less the Fermi level.", "hole_barrier_eV": "The Fermi level less the substrate's valence edge.", "work_of_separation_J_per_m2": "The energy to part the interface into two relaxed slabs, with the film still strained.", "shortest_distance_across_A": "The shortest distance between an atom of the substrate and one of the film.", "interface_dipole_eV": "How far joining raises the film's levels against the substrate's, from where a common vacuum level puts them."}, "search": ["the learned potential PET-MAD, with D3's dispersion, relaxed 32 placings, and has a work of separation of 0.71 J/m² for this one", "HfO₂ ends, before relaxing and in one cell of its face, in O, Hf at 1.0 Å, O at 2.1 Å, O at 2.6 Å", "NiB ends, before relaxing and in one cell of its face, in Ni, B at 0.6 Å, B at 1.6 Å, Ni at 2.1 Å"], "other_endings": [], "bonding": "shortest distance across 1.98 Å (Ni–O, the film's atom first); contacts within 1.17 times their covalent radii and 0.7 Å of both atoms' shortest: Ni–O 7.9 per nm² at 1.98–2.12 Å, Ni–Hf 6.3 per nm² at 2.77–3.47 Å", "structure": {"cell_A": [[3.564, 7.128, 0.0], [-7.128, 3.564, 0.0], [0.0, 0.0, 43.2]], "symbols": "O Hf O O Hf O O Hf O O Hf O O Hf O O Hf O O Hf O O Hf O O Hf O O Hf O O Hf O O Hf O O Hf O O Hf O O Hf O O Hf O O Hf O O Hf O O Hf O O Hf O O Hf O O Hf O O Hf O O Hf O O Hf O O Hf O O Hf O O Hf O O Hf O O Hf O O Hf O O Hf O O Hf O O Hf O O Hf O Ni B B Ni Ni B B Ni Ni B B Ni Ni B B Ni Ni B B Ni Ni B B Ni Ni B B Ni Ni B B Ni Ni B B Ni Ni B B Ni Ni B B Ni Ni B B Ni Ni B B Ni Ni B B Ni Ni B B Ni Ni B B Ni Ni B B Ni Ni B B Ni Ni B B Ni Ni B B Ni Ni B B Ni Ni B B Ni Ni B B Ni Ni B B Ni", "substrate_atoms": 105, "positions_from_the_learned_potential_A": [[-1.81, 3.57, 7.05], [-1.8, 5.35, 8.0], [-3.59, 5.36, 8.93], [-1.8, 3.57, 9.66], [-3.59, 3.56, 10.63], [-3.57, 5.35, 11.63], [-1.78, 3.56, 12.23], [-1.78, 5.35, 13.24], [-3.56, 5.35, 14.28], [-1.78, 3.56, 14.78], [-3.56, 3.56, 15.82], [-3.56, 5.35, 16.86], [-1.78, 3.56, 17.36], [-1.78, 5.35, 18.4], [-3.56, 5.38, 19.45], [-1.77, 3.62, 19.99], [-3.53, 3.6, 20.96], [-3.73, 5.36, 22.01], [-1.96, 3.58, 22.66], [-1.8, 5.37, 23.53], [-3.5, 5.26, 24.57], [-1.81, 7.14, 7.05], [-1.8, 8.92, 8.0], [-3.59, 8.92, 8.93], [-1.8, 7.14, 9.66], [-3.59, 7.13, 10.63], [-3.57, 8.91, 11.63], [-1.78, 7.13, 12.23], [-1.78, 8.91, 13.24], [-3.56, 8.91, 14.28], [-1.78, 7.13, 14.78], [-3.56, 7.13, 15.82], [-3.56, 8.91, 16.86], [-1.78, 7.13, 17.36], [-1.78, 8.91, 18.4], [-3.57, 8.97, 19.45], [-1.8, 7.18, 19.98], [-3.58, 7.16, 20.98], [-3.68, 8.94, 22.01], [-1.9, 7.14, 22.6], [-1.87, 8.91, 23.58], [-3.65, 8.48, 24.52], [-5.37, 3.57, 7.05], [-5.37, 5.35, 8.0], [-0.02, 1.79, 8.93], [-5.37, 3.57, 9.66], [3.54, 7.13, 10.63], [-0.0, 1.78, 11.63], [-5.34, 3.56, 12.23], [-5.35, 5.35, 13.24], [0.0, 1.78, 14.28], [-5.35, 3.56, 14.78], [0.0, 0.0, 15.82], [0.0, 1.78, 16.86], [-5.35, 3.56, 17.36], [-5.35, 5.35, 18.4], [0.01, 1.82, 19.44], [-5.36, 3.62, 20.06], [-0.01, 0.04, 21.01], [-0.21, 1.82, 21.99], [-5.62, 3.63, 22.87], [-5.34, 5.41, 23.7], [-0.03, 2.28, 24.51], [1.76, 3.57, 7.05], [1.76, 5.35, 8.0], [-0.02, 5.36, 8.93], [1.76, 3.57, 9.66], [-0.02, 3.56, 10.63], [-0.0, 5.35, 11.63], [-5.34, 7.13, 12.23], [1.78, 5.35, 13.24], [-0.0, 5.35, 14.28], [1.78, 3.56, 14.78], [0.0, 3.56, 15.82], [-0.0, 5.35, 16.86], [1.78, 3.56, 17.36], [1.78, 5.35, 18.4], [0.0, 5.41, 19.44], [1.78, 3.61, 19.98], [0.02, 3.57, 20.97], [-0.08, 5.36, 22.0], [1.67, 3.58, 22.65], [1.72, 5.34, 23.62], [-0.09, 5.51, 24.55], [1.76, 7.14, 7.05], [-1.8, 1.79, 8.0], [-0.02, 8.92, 8.93], [1.76, 7.14, 9.66], [-0.02, 7.13, 10.63], [-0.0, 8.91, 11.63], [1.78, 7.13, 12.23], [-1.78, 1.78, 13.24], [-3.56, 1.78, 14.28], [1.78, 7.13, 14.78], [0.0, 7.13, 15.82], [-3.56, 1.78, 16.86], [1.78, 7.13, 17.36], [-1.78, 1.78, 18.4], [-3.56, 1.84, 19.45], [1.76, 7.2, 20.04], [-0.04, 7.16, 20.98], [-0.2, 8.96, 22.0], [1.69, 7.16, 22.79], [-1.81, 1.84, 23.65], [-0.13, 8.89, 24.57], [-5.17, 2.78, 36.15], [-4.28, 4.56, 35.69], [-3.84, 3.23, 34.62], [-2.95, 5.01, 34.0], [-3.84, 3.23, 32.46], [-2.95, 5.01, 31.88], [-2.5, 3.68, 30.84], [-4.28, 4.59, 30.26], [-5.17, 2.78, 28.74], [-4.28, 4.59, 28.12], [-3.83, 3.25, 27.13], [-2.95, 5.02, 26.48], [-3.39, 6.35, 36.15], [-2.5, 8.13, 35.69], [-2.05, 6.79, 34.62], [-1.16, 8.58, 34.0], [-2.06, 6.79, 32.46], [-1.17, 8.58, 31.88], [-0.72, 7.24, 30.84], [-2.5, 8.12, 30.25], [-3.39, 6.38, 28.66], [-2.49, 8.14, 28.02], [-2.06, 6.82, 27.0], [-1.12, 8.64, 26.48], [-4.28, 9.02, 36.15], [-6.96, 3.67, 35.69], [-2.95, 9.47, 34.62], [-5.62, 4.12, 34.0], [-2.95, 9.47, 32.46], [-5.62, 4.12, 31.88], [-5.17, 2.78, 30.85], [-6.96, 3.67, 30.27], [-4.28, 9.0, 28.71], [-6.96, 3.66, 28.16], [-2.93, 9.49, 27.06], [-5.63, 4.1, 26.61], [-1.61, 1.0, 36.15], [-0.72, 2.78, 35.69], [-0.27, 1.45, 34.62], [0.62, 3.23, 34.0], [-0.27, 1.45, 32.46], [0.62, 3.23, 31.88], [-6.07, 5.46, 30.84], [-0.72, 2.79, 30.27], [-1.62, 0.99, 28.77], [-0.72, 2.78, 28.11], [-0.28, 1.42, 27.13], [0.64, 3.11, 26.46], [-6.06, 5.46, 36.15], [-5.17, 7.24, 35.69], [-4.73, 5.9, 34.62], [-3.84, 7.68, 34.0], [-4.73, 5.9, 32.46], [-3.84, 7.68, 31.88], [-3.39, 6.35, 30.83], [-5.17, 7.24, 30.25], [-6.07, 5.47, 28.73], [-5.19, 7.24, 28.04], [-4.73, 5.9, 27.04], [-3.93, 7.79, 26.43], [0.17, 4.57, 36.15], [1.06, 6.35, 35.69], [1.51, 5.01, 34.62], [2.4, 6.79, 34.0], [1.51, 5.01, 32.46], [2.4, 6.79, 31.88], [-4.29, 9.02, 30.84], [1.05, 6.33, 30.26], [0.16, 4.56, 28.69], [1.04, 6.32, 28.11], [1.46, 5.01, 27.04], [2.38, 6.83, 26.61], [-0.72, 7.24, 36.15], [-3.39, 1.89, 35.69], [0.62, 7.68, 34.62], [-2.05, 2.34, 34.0], [0.62, 7.68, 32.46], [-2.06, 2.34, 31.88], [-1.61, 1.0, 30.85], [-3.4, 1.89, 30.27], [-0.73, 7.23, 28.7], [-3.4, 1.89, 28.14], [0.61, 7.67, 27.11], [-2.05, 2.3, 26.62], [-2.5, 3.68, 36.15], [-1.61, 5.46, 35.69], [-1.16, 4.12, 34.62], [-0.27, 5.9, 34.0], [-1.16, 4.12, 32.46], [-0.28, 5.9, 31.88], [0.17, 4.56, 30.84], [-1.62, 5.47, 30.25], [-2.5, 3.69, 28.73], [-1.63, 5.46, 28.05], [-1.18, 4.1, 27.06], [-0.29, 5.88, 26.48]], "relaxed_positions_A": [[-1.81, 3.57, 7.05], [-1.8, 5.35, 8.0], [-3.59, 5.36, 8.93], [-1.8, 3.57, 9.66], [-3.59, 3.56, 10.63], [-3.57, 5.35, 11.63], [-1.78, 3.56, 12.23], [-1.78, 5.35, 13.24], [-3.56, 5.35, 14.28], [-1.78, 3.56, 14.78], [-3.56, 3.56, 15.82], [-3.56, 5.35, 16.86], [-1.78, 3.56, 17.36], [-1.78, 5.35, 18.4], [-3.56, 5.34, 19.41], [-1.77, 3.58, 20.0], [-3.54, 3.56, 20.98], [-3.69, 5.33, 21.96], [-1.96, 3.49, 22.71], [-1.82, 5.33, 23.52], [-3.52, 5.33, 24.51], [-1.81, 7.14, 7.05], [-1.8, 8.92, 8.0], [-3.59, 8.92, 8.93], [-1.8, 7.14, 9.66], [-3.59, 7.13, 10.63], [-3.57, 8.91, 11.63], [-1.78, 7.13, 12.23], [-1.78, 8.91, 13.24], [-3.56, 8.91, 14.28], [-1.78, 7.13, 14.78], [-3.56, 7.13, 15.82], [-3.56, 8.91, 16.86], [-1.78, 7.13, 17.36], [-1.78, 8.91, 18.4], [-3.57, 8.93, 19.41], [-1.8, 7.15, 19.95], [-3.59, 7.16, 21.0], [-3.65, 8.97, 21.97], [-1.91, 7.09, 22.56], [-1.92, 8.88, 23.55], [-3.69, 8.42, 24.48], [-5.37, 3.57, 7.05], [-5.37, 5.35, 8.0], [-0.02, 1.79, 8.93], [-5.37, 3.57, 9.66], [3.54, 7.13, 10.63], [-0.0, 1.78, 11.63], [-5.34, 3.56, 12.23], [-5.35, 5.35, 13.24], [0.0, 1.78, 14.28], [-5.35, 3.56, 14.78], [0.0, 0.0, 15.82], [0.0, 1.78, 16.86], [-5.35, 3.56, 17.36], [-5.35, 5.35, 18.4], [-0.0, 1.79, 19.42], [-5.36, 3.59, 20.02], [0.0, 0.08, 21.04], [0.01, 1.85, 22.0], [-5.57, 3.62, 22.83], [-5.35, 5.44, 23.61], [0.07, 2.44, 24.49], [1.76, 3.57, 7.05], [1.76, 5.35, 8.0], [-0.02, 5.36, 8.93], [1.76, 3.57, 9.66], [-0.02, 3.56, 10.63], [-0.0, 5.35, 11.63], [-5.34, 7.13, 12.23], [1.78, 5.35, 13.24], [0.0, 5.35, 14.28], [1.78, 3.56, 14.78], [0.0, 3.56, 15.82], [0.0, 5.35, 16.86], [1.78, 3.56, 17.36], [1.78, 5.35, 18.4], [0.0, 5.38, 19.41], [1.78, 3.57, 19.94], [0.05, 3.57, 20.98], [-0.05, 5.36, 21.98], [1.76, 3.63, 22.56], [1.71, 5.38, 23.61], [-0.09, 5.52, 24.5], [1.76, 7.14, 7.05], [-1.8, 1.79, 8.0], [-0.02, 8.92, 8.93], [1.76, 7.14, 9.66], [-0.02, 7.13, 10.63], [-0.0, 8.91, 11.63], [1.78, 7.13, 12.23], [-1.78, 1.78, 13.24], [-3.56, 1.78, 14.28], [1.78, 7.13, 14.78], [0.0, 7.13, 15.82], [-3.56, 1.78, 16.86], [1.78, 7.13, 17.36], [-1.78, 1.78, 18.4], [-3.56, 1.81, 19.41], [1.76, 7.18, 20.06], [-0.06, 7.17, 20.99], [-0.28, 8.93, 21.94], [1.78, 7.24, 22.84], [-1.81, 1.84, 23.88], [-0.22, 8.79, 24.51], [-5.16, 2.79, 36.16], [-4.27, 4.57, 35.7], [-3.82, 3.23, 34.63], [-2.93, 5.01, 34.01], [-3.82, 3.23, 32.47], [-2.94, 5.01, 31.89], [-2.48, 3.68, 30.84], [-4.26, 4.58, 30.25], [-5.16, 2.79, 28.73], [-4.24, 4.58, 28.09], [-3.81, 3.23, 27.08], [-2.94, 5.0, 26.41], [-3.38, 6.35, 36.16], [-2.49, 8.13, 35.7], [-2.04, 6.79, 34.63], [-1.15, 8.58, 34.01], [-2.04, 6.79, 32.47], [-1.15, 8.58, 31.89], [-0.72, 7.24, 30.83], [-2.5, 8.13, 30.24], [-3.37, 6.37, 28.67], [-2.48, 8.14, 28.0], [-2.07, 6.81, 26.97], [-1.09, 8.61, 26.44], [-4.27, 9.02, 36.16], [-6.94, 3.67, 35.7], [-2.93, 9.47, 34.63], [-5.61, 4.12, 34.01], [-2.93, 9.47, 32.47], [-5.61, 4.12, 31.89], [-5.16, 2.78, 30.84], [-6.94, 3.67, 30.26], [-4.27, 9.01, 28.69], [-6.95, 3.67, 28.16], [-2.92, 9.49, 27.02], [-5.62, 4.1, 26.61], [-1.6, 1.0, 36.16], [-0.71, 2.78, 35.7], [-0.26, 1.45, 34.63], [0.63, 3.23, 34.01], [-0.26, 1.45, 32.47], [0.63, 3.23, 31.89], [-6.05, 5.46, 30.84], [-0.69, 2.79, 30.25], [-1.6, 0.99, 28.76], [-0.67, 2.79, 28.09], [-0.26, 1.43, 27.09], [0.7, 3.12, 26.38], [-6.05, 5.46, 36.16], [-5.16, 7.24, 35.7], [-4.72, 5.9, 34.63], [-3.82, 7.69, 34.01], [-4.72, 5.9, 32.47], [-3.83, 7.69, 31.89], [-3.38, 6.36, 30.83], [-5.16, 7.24, 30.24], [-6.04, 5.46, 28.72], [-5.18, 7.24, 28.02], [-4.69, 5.91, 27.03], [-3.94, 7.78, 26.38], [0.19, 4.57, 36.16], [1.08, 6.35, 35.7], [1.52, 5.01, 34.63], [2.41, 6.79, 34.01], [1.52, 5.01, 32.47], [2.41, 6.79, 31.89], [-4.28, 9.02, 30.84], [1.06, 6.34, 30.25], [0.17, 4.57, 28.69], [1.05, 6.34, 28.08], [1.46, 5.01, 27.01], [2.41, 6.86, 26.56], [-0.7, 7.24, 36.16], [-3.38, 1.89, 35.7], [0.63, 7.69, 34.63], [-2.04, 2.34, 34.01], [0.63, 7.69, 32.47], [-2.05, 2.34, 31.89], [-1.6, 1.0, 30.85], [-3.39, 1.89, 30.25], [-0.73, 7.23, 28.69], [-3.4, 1.88, 28.13], [0.64, 7.69, 27.06], [-2.03, 2.32, 26.61], [-2.49, 3.68, 36.16], [-1.6, 5.46, 35.7], [-1.15, 4.12, 34.63], [-0.26, 5.9, 34.01], [-1.15, 4.12, 32.47], [-0.26, 5.9, 31.89], [0.18, 4.57, 30.84], [-1.6, 5.46, 30.24], [-2.48, 3.68, 28.73], [-1.62, 5.46, 28.01], [-1.15, 4.09, 27.01], [-0.28, 5.91, 26.44]], "largest_force_eV_per_A": 0.049}, "run_times": ["structure search with the learned potential PET-MAD and D3 (201 atoms): 403 s on 16 vCPUs (AMD EPYC).", "r²SCAN+rVV10 potentials and edges of a bulk crystal in our DFT code (6 atoms): 4 s on 16 vCPUs (AMD EPYC).", "HSE06 band edges of a bulk crystal in our DFT code (6 atoms): 7 s on 16 vCPUs (AMD EPYC).", "r²SCAN+rVV10 relaxation of a slab in our DFT code, 3 runs (96 to 201 atoms): 96 to 1,122 s each on 16 vCPUs (Intel Xeon).", "r²SCAN+rVV10 single point of a slab in our DFT code, 3 runs (96 to 201 atoms): 94 to 488 s each on 16 vCPUs (Intel Xeon)."]}